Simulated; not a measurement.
{"property": "local vibrational modes of a defect", "host": "silicon", "formula": "Si", "defect": "Te on a site of Si paired with an interstitial O", "symbol": "Te_Si–O_i", "charge": "0", "space_group_of_the_host": "Fd-3m", "series": ["Local modes of an interstitial O paired with another defect, in silicon", "Local modes of Te_Si–O_i in silicon, by charge", "Local modes of Te_Si–O_i(0) across hosts"], "method": "Every value is calculated by DFT, and not measured, in the plane-wave PAW program VASP 6.6.1, and is in the meta-GGA r²SCAN unless it's under another method's name. The cell has 216 sites, on the lattice of r²SCAN in our DFT code, with one mean-value k-point, a cutoff of 500 eV and the PAW files O_GW_new, Si and Te_GW. Each run began with a rough one in PBEsol. The form and spin that it starts from were the lowest at this charge in HSE06, in a search of many sites, shapes and spins in our DFT code, on an earlier build, in which this charge is stable for some Fermi levels. That leaves out states whose carrier spreads into the host's bands. Such a search misses a lower form in about 4% of cases. r²SCAN relaxed that start, and moved the light atom (O#1) by ±0.02 Å along three axes. The other force constants began as the perfect supercell's in r²SCAN, with guessed springs for new bonds. Those that a local mode needs were then calculated, by further moves along it, until at least 95% of it lay along calculated moves. That analysis is by our own code. To compare methods, r²SCAN, the screened hybrid HSE06 and the GGAs PBEsol and RPBE were each set to relax the defect in a cell of 64 sites with one k-point, and to move it there along the highest of those modes, up to three (only the highest of a degenerate set), allowing for a small change in their shape. All keep that one lattice. Each method's own would change its values. There is no dispersion term, spin–orbit coupling, temperature or zero-point expansion of the lattice.", "lab_check": "For modes of heavier atoms, r²SCAN passed a check against 45 measured lines in semiconductors, with none in an oxide. It found no mode for one. Its harmonic values of the rest were 2.0% off on average and 9% at worst, and its changes between defects in one host were 8% off, with the right sign in 269 of the 270 that were over 3%. HSE06 was about 2% off, and PBEsol and RPBE 3 to 4% too low. Over both H and heavier atoms, 45 isotope shifts were 4.6% off. Most of the measured lines were read in abstracts, reviews and tables, and no mode in a gap of the host's bands was among them.", "known_error": "In four defects in silicon, a 2×2×2 k-mesh changed the local modes in this cell by at most 1.3%. But it changed the two of H beside Pt by 6% and 25%, and H beside Ag didn't converge on it, so a defect with a deep level and a soft bond can be much further off. Harder PAW files at 950 eV changed 115 defects' modes by 0.5% on average and 7% at most. Moving every atom changed three defects' by at most 0.2%. A mode near a band's edge can count as local in one cell and not in another, and one can be missed if it's weakly localised, above all in a gap, or if it lies mostly on a displaced neighbour. Under 1,000 cm⁻¹ HSE06's values, which come from its forces, are now and then rough. ", "definitions": "A local mode here lies outside the perfect crystal's phonon bands (over 1% above their top, or in a gap and 2.5% clear of them), and has at least 30% of its kinetic energy on the light atoms and their neighbours. The defect's other atoms may have modes of their own, which are given apart, and only where they were calculated and lie over 2% above the bands. The point group is that of the atoms within about 3 Å of the defect, to 0.05 Å. Modes that it makes degenerate are given as one, at their mean, since the cell's shape and its k-points can split them, and can lower the point group too. Wavenumbers are harmonic unless they're called anharmonic, and are for each element's commonest isotope. Whether a mode shows in infrared absorption or Raman scattering isn't calculated. A light atom's force constants and own wavenumbers are with every other atom held, along its three principal axes, and aren't lines of a spectrum. Its quartiles are those of the wavenumbers among which its kinetic energy along that axis is shared once all atoms move. Inside the host's bands these are rough, since they rest mostly on the perfect crystal's force constants, and are no sharp lines. A small v is a vacancy.", "notes": ["In the search this charge was stable over less than 0.15 eV of Fermi levels in HSE06, so it may not occur in equilibrium.", "In r²SCAN an empty level lies only 0.23 eV above a filled one of the same spin, which can soften its modes too much."], "structure_in_r²SCAN": {"shape": "One Te lies 0.31 Å from a 4-fold site of Si, with 4 Si at 2.60 to 2.69 Å and 1 O at 3.05 Å. One O lies between the sites, with 2 Si at 1.60 to 1.63 Å. Those two atoms are 3.05 Å apart. Of the host's other atoms, these have drawn apart: Si–Si from 2.36 to 3.17 Å.", "point_group": "Cs", "atoms_Å": {"O#1": "0.000 0.000 0.000", "Si#2": "-0.721 1.221 0.745", "Si#3": "1.041 -0.734 -1.017", "Te#4": "-2.117 -0.477 2.143"}, "largest_force_left_eV/Å": 0.009}, "electrons_in_r²SCAN": {"net_spin_μB": 0, "least_gap_within_one_spin_at_the_k_point_eV": 0.23, "energies_of_other_net_spins_above_it_unrelaxed_with_64_sites_and_one_k_point_eV": {"2 μB": 0.37}}, "top_of_the_host's_phonon_bands_in_r²SCAN": "519 cm⁻¹, from the force constants of a perfect cell of 216 sites.", "local_modes": [{"r²SCAN_wavenumber_cm⁻¹": 1127, "degeneracy": 1, "lies": "117% above the host's phonon bands", "motion": "O#1 moves to and fro between Si#2 and Si#3, lengthening one distance as it shortens the other: an asymmetric stretch.", "shares_of_its_kinetic_energy": {"O#1": 0.8, "Si#2": 0.13, "Si#3": 0.08}, "moves_for_a_longest_of_1": {"O#1": "0.55 -0.63 -0.55", "Si#2": "-0.13 0.24 0.13", "Si#3": "-0.15 0.10 0.15"}, "changes_of_bonds_with_those_moves": {"O#1–Si#2": 1.28, "O#1–Si#3": -1.21}, "direction_of_O#1's_move": "4° from a ⟨111⟩ direction", "isotopes_in_r²SCAN": [{"change": "¹⁸O in place of ¹⁶O at O#1", "wavenumber_cm⁻¹": 1075, "shift_cm⁻¹": -51.0}], "by_method_with_64_sites_and_one_k_point_cm⁻¹": {"r²SCAN": 1114, "HSE06": 1123, "PBEsol": 1053, "RPBE": 1048}, "methods'_range_as_%_of_their_mean": 6.9}, {"r²SCAN_wavenumber_cm⁻¹": 633, "degeneracy": 1, "lies": "22% above the host's phonon bands", "motion": "It's mostly a motion of other atoms, with under a tenth of its kinetic energy on O#1.", "shares_of_its_kinetic_energy": {"Si#3": 0.47, "Si#2": 0.44, "O#1": 0.06}, "moves_for_a_longest_of_1": {"O#1": "-0.28 -0.30 0.25", "Si#2": "-0.41 0.78 0.43", "Si#3": "0.65 -0.44 -0.63"}, "changes_of_bonds_with_those_moves": {"O#1–Si#2": 0.96, "O#1–Si#3": 1.2}, "isotopes_in_r²SCAN": [{"change": "¹⁸O in place of ¹⁶O at O#1", "wavenumber_cm⁻¹": 631, "shift_cm⁻¹": -2.2}], "by_method_with_64_sites_and_one_k_point_cm⁻¹": {"r²SCAN": 643, "HSE06": 647, "PBEsol": 622, "RPBE": 621}, "methods'_range_as_%_of_their_mean": 4.2}], "light_atoms_in_r²SCAN": [{"atom": "O#1", "neighbours_Å": {"Si#2": 1.602, "Si#3": 1.63}, "angle_between_them_°": 157, "principal_axes": [{"axis": "-0.55 0.62 0.55", "force_constant_eV/Å²": 60.2, "own_wavenumber_cm⁻¹": 1011, "quartiles_cm⁻¹": [1130, 1130, 1130]}, {"axis": "-0.47 -0.78 0.40", "force_constant_eV/Å²": 3.12, "own_wavenumber_cm⁻¹": 230, "quartiles_cm⁻¹": [80, 160, 210]}, {"axis": "0.68 -0.04 0.73", "force_constant_eV/Å²": 1.26, "own_wavenumber_cm⁻¹": 147, "quartiles_cm⁻¹": [60, 60, 190]}]}], "bonds_by_method_with_64_sites_and_one_k_point_Å": {"mean from O#1 to Si#2 and Si#3": {"r²SCAN": 1.618, "HSE06": 1.615, "PBEsol": 1.636, "RPBE": 1.639}}, "host_crystal": {"primitive_cell_Å": ["0.0000 2.7221 -2.7221", "-2.7221 -2.7221 0.0000", "0.0000 2.7221 2.7221"], "supercell_matrices": {"216 sites": [[-3, -6, -3], [-3, 0, 3], [-3, 0, -3]], "64 sites": [[-2, -4, -2], [-2, 0, 2], [-2, 0, -2]]}}, "run_times": ["r²SCAN relaxation, force constants and local modes, in VASP, in the main cell (217 atoms): 2,213 s on 32 vCPUs (AMD EPYC).", "r²SCAN relaxation and displacements, in VASP, in the small cell (65 atoms): 320 s on 16 vCPUs (AMD EPYC).", "HSE06 relaxation and displacements, in VASP, in the small cell (65 atoms): 504 s on 16 vCPUs (AMD EPYC).", "PBEsol relaxation and displacements, in VASP, in the small cell (65 atoms): 168 s on 16 vCPUs (AMD EPYC).", "RPBE relaxation and displacements, in VASP, in the small cell (65 atoms): 198 s on 16 vCPUs (AMD EPYC).", "r²SCAN single point at another spin, in VASP, in the small cell (65 atoms): 79 s on 16 vCPUs (AMD EPYC)."]}